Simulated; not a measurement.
{"formula": "Ca(AsF6)2", "space_group": "I-42d", "property": "effective masses", "method": {"name": "r²SCAN without spin–orbit coupling or phonons, as the bare bands' conductivity masses, averaged over each edge's carriers at 300 K", "program": "The DFT code and BoltzTraP2 26.3.1", "known_error": "We have no test on bands as narrow as its holes', whose masses depend strongly on the functional, and whose real carriers often hop as small polarons, while in our tests the electrons' masses of 12 semiconductors were 8% off HSE06's."}, "notes": ["A carrier's mass is the harmonic mean over directions.", "The distance to the next band is the least at one k-point, among the states within 0.1 eV of the edge.", "Values are capped at 50 mₑ. A heavier mass is only rough, and the interpolation's noise can make it far too light.", "Coordinates of k are in the reciprocal axes of the conventional cell.", "The remaining notes are on the crystal's structure and ground state.", "The gap of a halide in r²SCAN is typically 25 to 35% too narrow, by our tests."], "caution": "The crystal's structure or ground state is in some doubt; see the notes after the results.", "values": {"electron_mass_mₑ": 1.2, "electron_masses_by_direction_mₑ": {"in the ab plane": 1.2, "along c": 1.1}, "electron_density_of_states_mass_mₑ": 1.1, "effective_density_of_conduction_states_at_300_K_per_cm3": 3e+19, "conduction_bottom_at": "Γ", "distance_to_the_next_conduction_band_eV": 0.5, "hole_mass_mₑ": "over 50", "hole_masses_by_direction_mₑ": {"in the ab plane": "over 50", "along c": "over 50"}, "hole_density_of_states_mass_mₑ": 46, "effective_density_of_valence_states_at_300_K_per_cm3": 7.8e+21, "valence_top_at": "zone-boundary point k = (0.5, 0, 0.5)", "distance_to_the_next_valence_band_eV": 0.0}, "structure": {"cell": {"a": 7.779, "c": 15.618}, "sites": [["Ca", "4a", 0, 0, 0], ["As", "8c", 0, 0, 0.2197], ["F", "16e", 0.0413, 0.1459, 0.8643], ["F", "16e", 0.0454, 0.1538, 0.7069], ["F", "16e", 0.063, 0.2186, 0.2165]], "relaxed_in": "r²SCAN", "starting_structure": "a guess, made by putting other elements into another crystal's structure, and relaxing or resizing it with learned potentials"}, "ground_state": {"method": "r²SCAN", "program": "dft", "energy_above_hull_meV_per_atom": 0, "magnetic_order": "none"}, "notes_on_the_results": {"notes": ["The valence band comes within 0.02 eV of its top at Γ too.", "Holes, whose edge lies at the zone-boundary point k = (0.5, 0, 0.5): 230 mₑ in the ab plane and 390 along c, with a harmonic mean of 260. Their band comes within 0.02 eV of that edge at Γ, where the gap counts as direct. Their density-of-states mass, with all bands and valleys, is 45.8 mₑ. At the edge's own wavevector, the next band lies 0.02 eV lower. Among the states within 0.1 eV of the edge, that vertical distance falls to zero.", "The remaining notes are on the crystal's structure and ground state.", "Learned potentials relaxed some other structures of this formula and put them higher, and DFT didn't calculate them, so one may still be lower."]}, "run_times": {"this_property": ["r²SCAN single point with band energies, 5 runs (30 atoms, 16 k-points): from 13 s (bands at 21 k-points) to 2.4 min (bands at 320 k-points) on 16 vCPUs (AMD EPYC), summing to 5.7 min.", "BoltzTraP2, band interpolation and Boltzmann transport (30 atoms, 14 bands, 101 irreducible k-points): 5 s on 4 vCPUs (Intel Xeon).", "Together these used 91 vCPU-minutes."]}}